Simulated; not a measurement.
{"title": "Electromigration barriers: the divacancy in Al2Y", "crystal": {"formula": "Al2Y", "structure": "C15", "space group": "Fd-3m (227)", "r²SCAN conventional cell's edges in Å, and its angles": [7.855, 7.855, 7.855, 90.0, 90.0, 90.0]}, "method": "Plane-wave PAW DFT in our DFT code, in a periodic cell of 96 sites, at the perfect crystal's lattice at 0 K, with no spin–orbit coupling or zero-point energy. The learned potential PET-MAD proposed the starting structures, and gives none of the values. Structures and vibrations are r²SCAN's, without spin, with 0.25 eV of Gaussian smearing and k-points about 0.23 Å⁻¹ apart. Energies are single points on an interpolated mesh that is three times as fine, extrapolated from 0.15 eV of smearing to none, each with a search for lower electronic and magnetic states at 0.40 Å⁻¹. PBEsol and RPBE take those structures, scaled to their own volumes of the crystal. The smooth cutoff's middle is 360 eV in r²SCAN and 360 eV in the others. Each energy is corrected to zero pressure, by r²SCAN's stress and bulk modulus. The vibrations of the saddle of hop 1 were run separately, in 4 minutes on an H100, and aren't among its listed runs.", "lab_check": "This method missed its lab check. The main method differed from the measured values of 12 energies of vacancies' formation and migration by 12% on average; 5 elements' activation energies of self-diffusion by 3% on average; 5 elements' diffusion coefficients at high temperatures by a factor of 6.9 on average (all too low); 7 tracers' activation energies in compounds by 27% on average (5 too high); and 4 tracers' diffusion coefficients in compounds by a factor of 110 on average (all too low). Those are in Al, Co, Cu, Mo, MoSi2, Ni2Si, Ni3Al, NiAl, TiAl and W, and we found no firm value for Ru, Rh or Ir. Only the compounds' tracers were outside our limits. Compounds were taken as exactly stoichiometric, though a slight excess of one element can move their energies by more than these misses.", "our_tests": "In r²SCAN, in five or six crystals of high symmetry, cells of over twice the size moved 24 single defects' formation energies by 2% on average (0.13 eV at most), and 10 vacancies' barriers by 2% (0.08 eV). One of those cells' 9 searches for an interstitial missed its lowest form, by 0.2 eV. Denser k-points moved such energies by under 1% on average, and prefactors by up to threefold. A second search, on another potential, repeated 20 of 20 defects' barriers, and VASP's single points differed on 13 by under 1% on average (0.04 eV at most). A search can still miss a lower form or route. ", "about": "As this defect travels it carries 1 Al atom the other way and 1 Y atom the other way. A migration barrier is the highest saddle of the lowest route found on which the defect advances without end, over the lowest form that has the same atoms, which needn't lie on that route. How much it carries depends on its number too, so the activation energy adds its formation energy, with atoms taken from or given to the bulk. That is an effective energy at 300 °C, with the chemical potentials that the bulk's single defects set at the exact composition. Rates are from classical harmonic transition-state theory, with the forms in equilibrium with each other, and are poor for barriers under about 0.15 eV. All methods use r²SCAN's vibrations of all the free atoms, in which any mode under 1.0 THz counts as that, but for a saddle's unstable one. Diffusion is that of a walk on the listed hops. A hop with no prefactor of its own takes that of r²SCAN's limiting one, and a form with no vibrations of its own takes the entropy of r²SCAN's lowest. The walk's count of parallel paths can be threefold off. The temperatures stand for a working chip, an accelerated test and the hottest step in making its wiring, at zero pressure. The current's force isn't calculated here. Lengths are in Å, volumes in Å³, charges in e and moments in μB. Bader charges are rough, and are left out where the program found their basins unstable.", "search": {"about": "The potential tried hops of near atoms of either element into an empty site, and of two in a chain where one alone fell back. The defect had to stay within about 5 Å across, with at most three further misplaced atoms or empty sites. It sought no saddle over 7 eV. r²SCAN screened the likely hops by single points, and refined the lowest routes by climbing-image elastic bands.", "on the potential": {"forms": 24, "elastic bands": 107}, "in r²SCAN": {"single points": 14, "relaxations": 2, "elastic bands": 2}}, "effective formation energy of its lowest form, eV": {"r²SCAN": 3.13, "PBEsol": 3.31, "RPBE": 2.88, "spread": "0.43 eV, or 14% of their mean size"}, "binding energy of form 1 against its parts far apart (Al vacancy and Y vacancy), in eV, positive if bound": {"r²SCAN": 0.29, "PBEsol": 0.25, "RPBE": 0.24}, "supercell": [[7.8549, 7.8549, 7.8549], [-7.8549, 7.8549, 7.8549], [7.8549, -7.8549, 7.8549]], "perfect crystal, in r²SCAN": {"Al": {"mean Bader charge": -0.69, "mean Bader volume": 21.7}, "Y": {"mean Bader charge": 1.39, "mean Bader volume": 17.1}}, "forms, with energies over each method's lowest": [{"form": 1, "energy, eV": {"r²SCAN": 0.0, "PBEsol": 0.0, "RPBE": 0.0}, "in r²SCAN": {"parts": [{"part": "Al vacancy", "neighbours": {"Al": "2 at 2.73, 3 at 2.78, 1 at 2.89", "Y": "2 at 3.14, 3 at 3.28"}, "neighbours in the perfect cell": {"Al": "6 at 2.78", "Y": "6 at 3.26"}, "neighbours' mean Bader charges": {"Al": -0.76, "Y": 1.4}}, {"part": "Y vacancy", "neighbours": {"Y": "1 at 3.14, 3 at 3.17", "Al": "10 at 3.31, 1 at 3.40"}, "neighbours in the perfect cell": {"Al": "12 at 3.26", "Y": "4 at 3.40"}, "neighbours' mean Bader charges": {"Y": 1.44, "Al": -0.72}}], "the parts' distances from each other": [3.26], "structure": {"elements, in order": "Al63Y31", "positions": [[2.9221, 2.9785, 4.959], [-2.9155, 10.8453, 10.7665], [4.8957, 4.8879, 4.9153], [6.853, 4.8797, 6.851], [6.8529, 2.9236, 8.8071], [0.9527, 10.7801, 14.7075], [8.8044, 4.8784, 8.8058], [6.869, 0.9841, 10.7916], [6.8671, -0.9776, 12.7715], [8.8341, -0.9868, 10.7965], [8.8385, 0.9914, 12.7635], [2.9172, -2.9822, 2.9151], [10.8038, 2.9585, 12.766], [-2.9469, 2.9615, 10.8006], [4.9323, -2.985, 4.9416], [6.8963, -2.9721, 6.8999], [6.8979, -4.9214, 8.8611], [1.001, 2.93, 14.7576], [8.8542, -2.9771, 8.8596], [10.8041, 0.9907, 14.7296], [2.9363, 6.8736, 8.8357], [4.9082, 6.8688, 6.8707], [4.9314, 8.8301, 8.8527], [2.9362, 4.9081, 10.801], [2.949, 2.9473, 12.7728], [4.9081, 2.9432, 10.7962], [4.9314, 4.9253, 12.7574], [-0.9473, 0.9657, 2.9734], [6.9077, 6.9003, 12.7482], [0.8761, -1.06, 2.8677], [2.9454, 4.8914, 2.9437], [6.8976, 4.9334, 14.7159], [6.8964, 2.9726, 16.6652], [8.8561, 2.9756, 14.7122], [8.8543, 4.932, 16.6602], [2.9219, 1.031, 6.9049], [2.9456, -0.984, 8.8185], [4.9395, -1.0158, 6.9176], [4.8955, 0.9879, 8.8149], [-0.9284, 8.8697, 10.7633], [-0.9285, 6.836, 12.7971], [0.9704, 6.8701, 10.7974], [0.9733, 8.8324, 12.7598], [2.9474, -2.9456, 10.791], [2.94, 10.8039, 12.7657], [-2.9339, 2.9494, 2.9483], [-2.9464, 4.9089, 4.9186], [2.9398, 8.838, 14.7315], [2.9472, 6.8635, 16.6916], [4.9206, 6.8753, 14.7321], [4.9084, 8.8455, 16.6915], [-1.0076, 4.9212, 6.9014], [-1.0074, 2.9734, 8.8483], [0.9692, 2.9432, 6.871], [0.9576, 4.9136, 8.8412], [-0.9879, 0.9889, 10.8047], [6.869, 6.8643, 20.6214], [0.9793, -0.9861, 10.7956], [0.9835, 0.9813, 12.7736], [2.9487, 0.9838, 14.7407], [-4.9379, 6.8426, 8.7998], [-2.9469, 6.8734, 6.8889], [-2.9228, 8.8693, 8.7973], [2.0889, 1.8286, 2.0991], [0.0186, 0.0037, 0.027], [5.7348, 1.817, 5.7441], [5.9009, -1.9735, 9.8347], [3.9297, -3.9079, 7.8374], [9.8012, 1.9456, 9.8087], [7.8361, 0.0017, 7.8333], [5.9078, -5.9101, 5.9069], [11.7771, -0.0008, 11.788], [1.9462, 5.8985, 5.9007], [0.0028, 3.9487, 3.9303], [1.9463, 1.9725, 9.8255], [0.0026, 0.002, 7.8767], [5.851, 5.8621, 9.7896], [3.931, 3.9239, 7.8513], [5.9077, 1.9796, 13.727], [3.9223, 0.0055, 11.7814], [2.0895, -1.8289, 5.756], [7.8736, 3.9543, 11.786], [-2.102, 6.0294, 9.9562], [-3.9291, 3.9458, 7.8735], [1.9858, 9.8308, 9.8066], [-0.0157, 7.857, 7.867], [1.9854, 5.8791, 13.758], [-0.0158, 3.9394, 11.7837], [-1.9892, 1.9739, 5.9019], [3.9416, 7.8583, 11.7858], [5.9005, 5.9069, 17.6642], [3.9293, 3.9099, 15.7295], [-5.9084, 5.8812, 5.8731], [-0.0185, 11.7607, 11.784]]}}}, {"form": 2, "energy, eV": {"r²SCAN": 0.2, "PBEsol": 0.17, "RPBE": 0.16}, "in r²SCAN": {"parts": ["Al vacancy", "Y vacancy"], "the parts' distances from each other": [5.1]}}], "hops, with energies likewise": [{"hop": 1, "from form": 2, "to form": 1, "moves": ["Y goes 2.89 Å along about ⟨1-11⟩, from Y's site to Y's site"], "saddle, eV": {"r²SCAN": 0.77, "PBEsol": 0.77, "RPBE": 0.66}, "r²SCAN Vineyard prefactor from form 1, THz": 2.1}, {"hop": 2, "from form": 1, "to form": 2, "moves": ["Al goes 2.67 Å along about ⟨101⟩, from Al's site to Al's site"], "saddle, eV": {"r²SCAN": 0.94, "PBEsol": 0.82, "RPBE": 0.78}, "r²SCAN Vineyard prefactor from form 1, THz": 7.9}], "directions": {"in any direction": {"the hops in one period of r²SCAN's route, each in some orientation and sense": [2, 1, 2, 1], "limiting hop": {"r²SCAN": 2, "PBEsol": 2, "RPBE": 2}, "migration barrier, eV": {"r²SCAN": 0.94, "PBEsol": 0.82, "RPBE": 0.78, "spread": "0.15 eV, or 18% of their mean size"}, "activation energy, with its formation, eV": {"r²SCAN": 4.07, "PBEsol": 4.12, "RPBE": 3.66, "spread": "0.46 eV, or 12% of their mean size"}, "r²SCAN migration volume": 3.2, "rates": {"r²SCAN unstable mode, i THz": 4.1, "r²SCAN Vineyard prefactor from form 1, in the fixed cell, THz": 7.9, "prefactor with thermal expansion, as used, THz": 16.0, "log10 of the passages over one such saddle each way, per second, over the number of defects in the lowest form": {"100 °C": {"r²SCAN": 0.5, "PBEsol": 2.2, "RPBE": 2.6, "spread": 2.1}, "300 °C": {"r²SCAN": 5.0, "PBEsol": 6.0, "RPBE": 6.3, "spread": 1.3}, "400 °C": {"r²SCAN": 6.2, "PBEsol": 7.1, "RPBE": 7.3, "spread": 1.1}}}, "log10 of the defect's own diffusion coefficient at 300 °C, in cm²/s": {"r²SCAN": -10.4, "PBEsol": -9.6, "RPBE": -9.1}, "limiting saddle, in r²SCAN": {"moving atoms": [{"element": "Al", "off the straight line": 0.16, "neighbours": {"Al": "1 at 2.58, 1 at 2.63", "Y": "1 at 2.91, 2 at 2.99"}}], "structure": {"elements, in order": "Al63Y31", "positions": [[2.8799, 2.9617, 4.9124], [-2.9094, 10.8501, 10.7613], [4.8921, 4.8815, 4.9143], [6.8525, 4.8801, 6.852], [6.8448, 2.9186, 8.7972], [0.9482, 10.7777, 14.7032], [8.8045, 4.875, 8.7973], [6.8649, 0.9845, 10.7867], [6.8644, -0.9538, 12.7806], [8.8454, -0.9607, 10.7924], [8.8455, 0.9965, 12.7697], [2.9092, -2.9789, 2.9214], [10.8076, 2.9579, 12.7718], [-2.9453, 2.9614, 10.8111], [4.938, -2.9926, 4.9505], [6.8936, -2.9941, 6.923], [6.9356, -4.9564, 8.9241], [1.0092, 2.9272, 14.7658], [8.8686, -2.9649, 8.8504], [10.8257, 0.9952, 14.7503], [2.9419, 6.8658, 8.8389], [4.909, 6.8577, 6.8738], [4.9514, 8.8341, 8.8734], [2.935, 4.9056, 10.7987], [2.9384, 2.9395, 12.7653], [4.8965, 2.9332, 10.7849], [4.9052, 4.8988, 12.7594], [0.0021, 1.1494, 3.9795], [6.866, 6.8038, 12.7474], [0.9014, -1.0633, 2.8757], [2.9563, 4.9081, 2.9383], [6.9033, 4.9241, 14.7128], [6.912, 2.9695, 16.6701], [8.8648, 2.9719, 14.716], [8.8578, 4.9316, 16.6596], [2.9077, 1.0263, 6.8949], [2.9412, -0.9856, 8.8143], [4.9399, -1.025, 6.9206], [4.8882, 0.9825, 8.8054], [-0.922, 8.8676, 10.7632], [-0.9298, 6.8273, 12.8018], [0.9757, 6.8639, 10.8002], [0.974, 8.8287, 12.7632], [2.9641, -2.96, 10.7862], [2.9411, 10.8027, 12.7683], [-2.8719, 2.9198, 2.983], [-2.9538, 4.9247, 4.9275], [2.926, 8.8342, 14.7346], [2.9458, 6.8705, 16.6928], [4.9022, 6.8652, 14.7375], [4.8972, 8.8453, 16.7079], [-1.012, 4.9396, 6.911], [-1.0076, 2.979, 8.8536], [0.9281, 2.9396, 6.831], [0.9592, 4.9098, 8.8375], [-0.9851, 0.9874, 10.803], [6.8701, 6.8575, 20.621], [0.9817, -0.9875, 10.7867], [0.9838, 0.9765, 12.7718], [2.9524, 0.9805, 14.729], [-4.9357, 6.8417, 8.7821], [-2.9468, 6.8804, 6.8874], [-2.9005, 8.8732, 8.7797], [2.1547, 1.8608, 2.028], [0.0223, -0.0103, 0.0142], [5.7167, 1.8032, 5.7289], [5.9007, -1.9854, 9.834], [3.9281, -3.9051, 7.8374], [9.798, 1.9506, 9.8102], [7.831, 0.0019, 7.8341], [5.9185, -5.9175, 5.9332], [11.786, 0.0038, 11.7907], [1.957, 5.9059, 5.9093], [0.0152, 4.0592, 3.9395], [1.9345, 1.9661, 9.813], [-0.0097, 0.0039, 7.8332], [5.854, 5.8245, 9.7875], [3.9202, 3.9091, 7.8359], [5.9109, 1.9796, 13.7219], [3.9213, 0.0035, 11.7759], [2.0896, -1.8202, 5.7445], [7.8712, 3.9319, 11.78], [-2.1067, 6.0374, 9.9664], [-3.9432, 3.9584, 7.8866], [2.0124, 9.8227, 9.8177], [-0.0095, 7.8589, 7.8746], [1.9801, 5.8765, 13.7559], [-0.019, 3.9331, 11.7836], [-2.0527, 2.014, 5.9814], [3.9446, 7.849, 11.795], [5.9093, 5.9116, 17.6636], [3.943, 3.9212, 15.7133], [-5.9087, 5.8766, 5.8677], [-0.0161, 11.7557, 11.7819]]}}}}, "for reference, copper's vacancy, calculated alike": {"migration barrier, eV": {"r²SCAN": 0.81, "PBEsol": 0.82, "RPBE": 0.69}, "activation energy, with its formation, eV": {"r²SCAN": 1.96, "PBEsol": 2.07, "RPBE": 1.68}}, "run_times": ["r²SCAN relaxation of the crystal, and its stresses in each functional, in our DFT code (6 atoms): 37 s on 16 vCPUs (AMD EPYC).", "r²SCAN relaxation in our DFT code (96 atoms): 11 s on 16 vCPUs (AMD EPYC).", "r²SCAN single point, with a search for lower electronic states, in our DFT code (96 atoms): 258 s on 16 vCPUs (AMD EPYC).", "PBEsol single point, with a search for lower electronic states, in our DFT code (96 atoms): 77 s on 16 vCPUs (AMD EPYC).", "RPBE single point, with a search for lower electronic states, in our DFT code (96 atoms): 100 s on 16 vCPUs (AMD EPYC).", "r²SCAN vibrations in our DFT code, 4 runs (94 to 96 atoms): 9 to 272 s each on one H200.", "search for forms and paths on a learned potential (94 atoms): 858 s on 16 vCPUs (Intel Xeon).", "r²SCAN single points on proposed structures in our DFT code, 3 runs (94 atoms): 7 to 14 s each on one H200.", "r²SCAN relaxation in our DFT code, 2 runs (94 atoms): 7 to 10 s each on one H200.", "r²SCAN climbing-image elastic band in our DFT code, 2 runs (94 atoms): 13 s each on one H200.", "r²SCAN single point, with a search for lower electronic states, in our DFT code, 4 runs (94 atoms): 13 to 18 s each on one H200.", "PBEsol single point, with a search for lower electronic states, in our DFT code, 4 runs (94 atoms): 10 to 12 s each on one H200.", "RPBE single point, with a search for lower electronic states, in our DFT code, 4 runs (94 atoms): 11 to 16 s each on one H200."]}